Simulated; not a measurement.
{"formula": "CaBr2·4H2O", "space_group": "P-1", "property": "effective masses", "method": {"name": "r²SCAN+rVV10 without spin–orbit coupling or phonons, as the bare bands' conductivity masses, averaged over each edge's carriers at 300 K", "program": "The DFT code and BoltzTraP2 26.3.1", "known_error": "In our tests against HSE06 with spin–orbit coupling, r²SCAN's mean masses were 8% off for the electrons of 12 semiconductors and 13% off for the holes of nine, which were mostly too light."}, "notes": ["A carrier's mass is the harmonic mean over directions.", "The distance to the next band is the least at one k-point, among the states within 0.1 eV of the edge.", "The remaining notes are on the crystal's structure and ground state.", "The gap in r²SCAN+rVV10 is typically 20 to 30% too narrow, by our tests."], "structure": {"cell": {"a": 6.371, "b": 6.756, "c": 8.461, "alpha": 94.75, "beta": 95.11, "gamma": 109.59}, "sites": [["Ca", "2i", 0.0013, 0.3839, 0.2499], ["O", "2i", 0.174, 0.6773, 0.4784], ["O", "2i", 0.2192, 0.977, 0.778], ["O", "2i", 0.2589, 0.2777, 0.0859], ["O", "2i", 0.3018, 0.4857, 0.7859], ["H", "2i", 0.1753, 0.8118, 0.4435], ["H", "2i", 0.2173, 0.0465, 0.6816], ["H", "2i", 0.2414, 0.3044, 0.9747], ["H", "2i", 0.2369, 0.1271, 0.0825], ["H", "2i", 0.324, 0.4078, 0.6899], ["H", "2i", 0.3349, 0.7004, 0.5021], ["H", "2i", 0.3765, 0.0326, 0.8248], ["H", "2i", 0.4531, 0.578, 0.834], ["Br", "2i", 0.2448, 0.7672, 0.1007], ["Br", "2i", 0.2877, 0.2035, 0.4533]], "relaxed_in": "r²SCAN+rVV10", "starting_structure": "a guess, made by putting other elements into another crystal's structure, and relaxing or resizing it with learned potentials"}, "values": {"electron_mass_mₑ": 0.39, "electron_masses_by_direction_mₑ": {"at 20° from the normal to the ac plane": 0.37, "at 22° from [1−10]": 0.39, "at 13° from the normal to the ab plane": 0.41}, "electron_density_of_states_mass_mₑ": 0.38, "effective_density_of_conduction_states_at_300_K_per_cm3": 6e+18, "conduction_bottom_at": "Γ", "distance_to_the_next_conduction_band_eV": 1.31, "hole_mass_mₑ": 2.4, "hole_masses_by_direction_mₑ": {"at 10° from [011]": 0.92, "at 17° from [01−1]": 6.8, "at 17° from a": 25}, "hole_density_of_states_mass_mₑ": 4.5, "effective_density_of_valence_states_at_300_K_per_cm3": 2.4e+20, "valence_top_at": "Γ", "distance_to_the_next_valence_band_eV": 0.01}, "ground_state": {"method": "r²SCAN+rVV10", "program": "dft", "energy_above_hull_meV_per_atom": 0, "magnetic_order": "none"}, "run_times": {"this_property": ["r²SCAN+rVV10 single point with band energies, 5 runs (30 atoms, 36 k-points): from 8 s (bands at 86 k-points) to 19 s (bands at 320 k-points) on 16 vCPUs, summing to 66 s.", "BoltzTraP2, band interpolation and Boltzmann transport (30 atoms, 7 bands, 617 irreducible k-points): 7 s on 4 vCPUs (AMD EPYC).", "Together these used 18 vCPU-minutes."]}}